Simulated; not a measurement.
{"material": "P-3m1 SrMg₂As₂(0001) on R-3m Bi₂Te₃(0001)", "family": "junctions of semiconductors and insulators", "design": {"substrate": "Bi2Te3", "film": "SrMg2As2", "fit": 1}, "method": "One abrupt interface between two stoichiometric slabs in vacuum, at 0 K, with the film strained to the substrate. Indices are on the axes of each space group's standard setting. Each crystal was relaxed beforehand in r²SCAN+rVV10 in VASP. The learned potential PET-MAD ranked its faces and endings, and with D3 chose the arrangement, and but for magnetic metals and some other magnets set the film's thinning and inner displacements and each slab's far face, which DFT holds as they are. r²SCAN+rVV10 in our DFT code (PAW, 480 eV, dipole correction) relaxed up to 6 Å on each side of the interface, and the same atoms of each slab alone, for up to three pairs of endings. The values are those of the pair with the highest work of separation less the cost of its two cuts, which is the potential's less what the bare slabs gain in DFT. Band edges are those of the unstrained bulk crystals in HSE06, plus any spin–orbit shift, lined up by the atoms' potentials in each slab's middle, and followed to the interface along any field there. The spin–orbit shifts of Bi₂Te₃ are HSE06's own, on that build. They're how far the whole zone's edges move, against the mean potential, when the coupling is turned on. The spin–orbit shifts of SrMg₂As₂ are from r²SCAN in VASP.", "check_against_measurements": {"summary": "The valence offsets were compared with published measurements on 103 pairs, whatever face was measured, and the conduction offsets on 40, many of them derived from measured gaps. They were 0.91 and 0.93 eV off (root mean square). Half of the valence offsets were within 0.38 eV, but 19 missed by over 1 eV, and the worst by 3.9 eV. Sorted afterwards, those with a face that is said to be made neutral by a partly filled plane, or with a warning of a field, did no better than predicting no change, and those with a gap of over 6 eV were about 1.2 eV off. The work and the dipole are unchecked. About a fifth of the library was added after this comparison: most of its magnets, ordered alloys and semimetals, every crystal of over 24 atoms, and those with Pr, Nd or a noble gas.", "properties": {"valence offset": {"bar": "missed, with a mean error in a change of 0.92 eV, against a bar of 0.35 and 1.76 for predicting no change", "least_change_taken_as_resolved": "0.95 eV"}, "conduction offset": {"bar": "missed, with a mean error in a change of 0.70 eV, against a bar of 0.35 and 1.42 for predicting no change", "least_change_taken_as_resolved": "0.95 eV"}}}, "known_limit": "Our DFT code often warns that a k-mesh, which is shifted off Γ, lacks the crystal's symmetry. For 107 bulk crystals with that warning, the HSE06 gaps were within 0.1 eV of VASP's. Its effect on the slabs is untested.", "warnings": ["Nothing tests how far the two crystals would react in time, or whether this interface could be grown. Other faces, endings or oxygen contents can give very different values."], "caution": "Some of these results are doubtful; see the notes after them.", "substrate": {"formula": "Bi2Te3", "space_group": "R-3m", "lattice_lengths_A": [4.393, 4.393, 31.582], "face": "(0001)", "cells_in_the_ending": 1, "outer_planes_before_relaxing": "Te, Bi at 1.7 Å", "on_the_relaxed_bare_face": "each element's outermost atom lies at a depth of 0.0 Å for Te and 1.7 Å for Bi", "hse06_gap_eV": 0.08, "r2scan_rvv10_gap_without_spin_orbit_coupling_eV": 0.72, "spin_orbit_coupling_included": true, "bare_ionisation_energy_eV": 5.3, "bare_electron_affinity_eV": 5.21}, "film": {"formula": "SrMg2As2", "space_group": "P-3m1", "lattice_lengths_A": [4.402, 4.402, 7.389], "face": "(0001)", "cells_in_the_ending": 1, "outer_planes_before_relaxing": "Mg, As at 0.8 Å, Sr at 2.7 Å", "on_the_relaxed_bare_face": "each element's outermost atom lies at a depth of 0.0 Å for Mg, 0.6 Å for As and 2.6 Å for Sr", "note": "The lattice lengths are the unstrained crystal's, and the bare levels the strained film's.", "hse06_gap_eV": 1.86, "r2scan_rvv10_gap_without_spin_orbit_coupling_eV": 1.7, "spin_orbit_coupling_included": true, "bare_ionisation_energy_eV": 4.13, "bare_electron_affinity_eV": 2.27}, "fit": "1 cell of SrMg₂As₂(0001) on 1 of Bi₂Te₃(0001), with [1-210] along [1-210], in 16.7 Å² and 30 atoms; the film is strained by −0.2% and −0.2% in the plane and +0.2% along its normal", "values": {"valence_offset_eV": null, "conduction_offset_eV": null, "work_of_separation_J_per_m2": 0.46, "shortest_distance_across_A": 2.97, "interface_dipole_eV": null, "alignment": null}, "standard_errors": {"valence_offset_eV": null, "conduction_offset_eV": null, "interface_dipole_eV": null}, "definitions": {"valence_offset_eV": "The film's valence edge less the substrate's.", "conduction_offset_eV": "The film's conduction edge less the substrate's.", "work_of_separation_J_per_m2": "The energy to part the interface into two relaxed slabs, with the film still strained.", "shortest_distance_across_A": "The shortest distance between an atom of the substrate and one of the film.", "interface_dipole_eV": "How far joining raises the film's levels against the substrate's, from where a common vacuum level puts them.", "standard_errors": "Rough allowances for tied endings, a field in a slab, charge in r²SCAN's bands or a semimetal's gap on the k-mesh. They aren't statistical, and leave out the method's own error."}, "search": ["the learned potential PET-MAD, with D3's dispersion, relaxed 32 placings, and has a work of separation of 0.66 J/m² for this one", "Bi₂Te₃ ends, before relaxing and in one cell of its face, in Te, Bi at 1.7 Å", "SrMg₂As₂ ends, before relaxing and in one cell of its face, in Mg, As at 0.8 Å, Sr at 2.7 Å"], "other_endings": [], "bonding": "shortest distance across 2.97 Å (Mg–Te, the film's atom first); contacts within 1.17 times their covalent radii and 0.7 Å of both atoms' shortest: Mg–Te 6.0 per nm² at 2.97 Å", "structure": {"cell_A": [[4.393, 0.0, 0.0], [-2.197, 3.805, 0.0], [0.0, 0.0, 64.8]], "symbols": "Te Bi Te Bi Te Te Bi Te Bi Te Te Bi Te Bi Te Mg As Sr As Mg Mg As Sr As Mg Mg As Sr As Mg", "substrate_atoms": 15, "positions_from_the_learned_potential_A": [[0.01, 0.0, 6.62], [2.2, 1.27, 8.32], [0.0, 2.54, 10.39], [0.0, 0.0, 12.42], [2.2, 1.27, 14.14], [0.0, 2.54, 17.15], [2.2, 3.8, 18.87], [2.2, 1.27, 20.91], [0.0, 2.54, 22.95], [2.2, 3.8, 24.67], [2.2, 1.27, 27.68], [-0.0, 2.54, 29.4], [2.19, 3.8, 31.47], [2.19, 1.26, 33.48], [-0.01, 2.53, 35.2], [4.36, 0.01, 58.18], [-0.03, 2.55, 57.59], [2.17, 1.28, 55.58], [4.37, 0.01, 53.66], [-0.03, 2.55, 52.85], [4.37, 0.01, 50.95], [-0.03, 2.55, 50.14], [2.17, 1.28, 48.2], [4.37, 0.01, 46.26], [-0.03, 2.55, 45.45], [4.37, 0.01, 43.55], [-0.03, 2.55, 42.77], [2.17, 1.28, 40.79], [4.37, 0.01, 38.9], [-0.03, 2.55, 38.15]], "relaxed_positions_A": [[0.01, 0.0, 6.62], [2.2, 1.27, 8.32], [0.0, 2.54, 10.39], [0.0, 0.0, 12.42], [2.2, 1.27, 14.14], [0.0, 2.54, 17.15], [2.2, 3.8, 18.87], [2.2, 1.27, 20.91], [0.0, 2.54, 22.95], [2.2, 3.8, 24.67], [2.2, 1.27, 27.68], [0.0, 2.54, 29.4], [2.19, 3.81, 31.46], [2.19, 1.27, 33.48], [-0.01, 2.54, 35.19], [4.36, 0.01, 58.19], [-0.03, 2.55, 57.6], [2.17, 1.28, 55.59], [4.37, 0.01, 53.67], [-0.03, 2.55, 52.86], [4.37, 0.01, 50.96], [-0.03, 2.55, 50.15], [2.17, 1.28, 48.21], [4.37, 0.01, 46.27], [-0.03, 2.55, 45.46], [4.37, 0.01, 43.56], [-0.03, 2.55, 42.75], [2.17, 1.28, 40.8], [4.37, 0.01, 38.84], [-0.03, 2.55, 38.16]], "largest_force_eV_per_A": 0.016}, "notes_on_the_results": {"warnings": ["Spin–orbit coupling may close or invert Bi₂Te₃'s gap, so its edges may be out by a few tenths of an eV.", "The comparison with measurements had no search of the whole zone, and took every spin–orbit shift from r²SCAN, so it doesn't test how the edges of Bi₂Te₃ are found here."], "why_null": "Values of valence_offset_eV, conduction_offset_eV, interface_dipole_eV and alignment that aren't known to be sound are left out."}, "run_times": ["structure search with the learned potential PET-MAD and D3 (30 atoms): 68 s on 16 vCPUs (AMD EPYC).", "r²SCAN+rVV10 potentials and edges of a bulk crystal in our DFT code, 2 runs (5 atoms): 5 to 7 s each on 16 vCPUs (AMD EPYC).", "HSE06 band edges of a bulk crystal in our DFT code, 2 runs (5 atoms): 10 to 12 s each on 16 vCPUs (AMD EPYC).", "r²SCAN+rVV10 relaxation of a slab in our DFT code, 3 runs (15 to 30 atoms): 18 to 129 s each on 16 vCPUs (AMD EPYC, Intel Xeon).", "r²SCAN+rVV10 single point of a slab in our DFT code, 3 runs (15 to 30 atoms): 15 to 74 s each on 16 vCPUs (AMD EPYC, Intel Xeon).", "HSE06 band edges of Bi₂Te₃, at listed points and over the zone, in our DFT code (5 atoms): 14 s on 16 vCPUs (AMD EPYC).", "HSE06 band edges of Bi₂Te₃ over the zone, without and with spin–orbit coupling, each started from r²SCAN, in our DFT code (5 atoms): 174 s on 16 vCPUs (Intel Xeon).", "HSE06 band edges of SrMg₂As₂, at listed points and over the zone, in our DFT code (5 atoms): 10 s on 16 vCPUs (AMD EPYC)."]}